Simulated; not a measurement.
{"formula": "Cs2SrAs2O7", "space_group": "C2/c", "property": "band gap", "method": {"name": "HSE06, without phonons or spin–orbit coupling, but for the values that name the coupling", "program": "dft", "known_error": "In our tests on crystals other than halides to which it gave 4 to 6 eV, HSE06 missed 14 measured band gaps by 0.4 eV on average, nearly always too narrow, and 28 edges of absorption by as much, either way."}, "values": {"band_gap_eV": 5.8, "gap_type": "direct", "valence_top_at": "Γ", "conduction_bottom_at": "Γ", "least_direct_gap_eV": 5.8, "band_gap_with_spin_orbit_eV": 5.8}, "structure": {"cell": {"a": 10.864, "b": 6.21, "c": 13.988, "beta": 106.67}, "sites": [["Cs", "8f", 0.1481, 0.2186, 0.6696], ["Sr", "4c", 0.25, 0.25, 0], ["As", "8f", 0.0332, 0.2751, 0.3707], ["O", "4e", 0, 0.1539, 0.25], ["O", "8f", 0.1084, 0.4913, 0.8675], ["O", "8f", 0.1122, 0.3057, 0.1125], ["O", "8f", 0.1226, 0.0828, 0.4401]], "relaxed_in": "r²SCAN", "starting_structure": "a guess, made by putting other elements into another crystal's structure, and relaxing or resizing it with learned potentials"}, "ground_state": {"method": "r²SCAN", "program": "dft", "energy_above_hull_meV_per_atom": 0, "band_gap_eV": 4.65, "magnetic_order": "none"}, "notes_on_the_results": {"notes": ["Spin–orbit coupling doesn't change the gap in r²SCAN on this structure, and so is taken not to change HSE06's."]}, "run_times": {"this_property": ["HSE06 single point with band energies (24 atoms, 15 k-points, bands at 5 k-points): 22 s on 16 vCPUs (Intel Xeon).", "r²SCAN+SOC single point with band energies (24 atoms, 24 k-points, with a search for the band edges over many further k-points): 37 s on 16 vCPUs (Intel Xeon).", "Together these used 16 vCPU-minutes.", "Of these, the runs added for a study of the band edges with spin–orbit coupling (methods run: r²SCAN+SOC) used 9.9 vCPU-minutes.", "A calculation may also rest on runs that weren't added for it."]}}